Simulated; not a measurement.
{"property": "nucleation of a metal on a surface: a small cluster, flat against heaped", "metal": "Ni", "atoms": 6, "substrate": "bare AlN(10-10)", "series": ["Ni clusters on bare AlN(10-10), by the number of atoms", "Clusters of 6 atoms on bare AlN(10-10), by the metal", "Clusters of 6 Ni atoms, by the substrate"], "slab": "The slab was cut from the bulk crystal, with 4 bilayers and a bare, relaxed back. The lowest 2 are held. Its cell has 96 atoms.", "method": "Plane-wave PAW DFT, with a dipole correction, a 2×2 k-mesh and 0.03 eV of Gaussian smearing, from which the energies are extrapolated to none. r²SCAN+rVV10 (cutoff 510 eV) chose the structures. PBEsol (510 eV) and rev-vdW-DF2 (510 eV) relaxed those again wherever they give a value, with no wider search. All are on r²SCAN+rVV10's lattice. HSE06+D3(BJ) (510 eV) gives single points on r²SCAN+rVV10's structures. In the DFT code each final energy had a search for lower electronic states with collinear spins, which doesn't try every magnetic order. There is no spin–orbit, zero-point or thermal term, and no vibrations were calculated. The free atom is in each method's lowest state, which needn't be the real atom's.", "search": "The learned potentials PET-MAD-S v1.6.0 and PET-OMat-S v1.0.0 (with D3) and a third one relaxed 510 random, grown and altered starts, and any that split or came within 4.3 Å of its periodic image was dropped. r²SCAN+rVV10 at 450 eV on a 1×1 k-mesh shifted off Γ began to relax 22 of their low structures, and went on with 5, of which 3 had the full settings. A potential also chose some of the relaxations' steps, but every structure here ends on DFT's own forces (at most 0.06 eV/Å, or 0.08 in the other relaxed methods). In rev-vdW-DF2 the lone adatom is a lower one, at another site or spin than the one that is printed, from a separate search for its diffusion in the same cell. The clusters had no such search, so that is left out of the agreement on the binding's sign.", "definitions": "A cluster is heaped if an atom sits on top of others, or stands over 1.2 Å above one and clearly further from the slab, so an upright one counts. Any other is called flat, and can be tilted, puckered or even three-dimensional. Either may be a saddle. One under which a bond of the slab has parted counts apart, as reacted. Reactions, alloying and defects weren't searched for. But for their difference, the energies are of the lower of flat and heaped, and a positive binding is a gain.", "known_errors": "This method missed our own marks against measurements. In r²SCAN+rVV10, dimers' binding on metals had a median error of 47% (0.09 eV; always guessing the measured median gives 34%), too strong in 6 of 14, with the right sign in 10 of 11 changes over 0.1 eV. Lone atoms' binding, nearly all on metals, had a median error of 26% (0.53 eV; always guessing the measured median gives 15%), too strong in 21 of 26, with the right sign in 48 of 62 changes over 0.1 eV. Whether the flat cluster of six is the lower gave the observed wetting in 50 of 59 pairs, and wrongly said 'wets' in 9 and 'does not wet' in 0, while guessing that metals alone are wetted gets 50. No nitride, silica or passivated face was among these. A search of twice the effort from another seed, on 25 random pairs of this sort, ended over 0.1 eV lower for 8 of 129 structures and as much higher for 1 (by at most 1.2 eV, or 11% of that one's binding against free atoms). It found 6 forms that the first hadn't, and missed 3. With a denser mesh (and a metal one layer thicker) or a wider sheet, the binding per atom of 12 clusters of four against free atoms moved by at most 0.09 eV (2%). Heaped less flat moved by at most 0.11 eV (10% of its mean size), but for one case whose new search missed the lowest heap, by 2.0 eV.", "doubts": ["Some of these results are doubtful; see the notes after them."], "energies_eV": {"heaped less flat, for the whole cluster (positive if flat is lower)": {"r²SCAN+rVV10": 0.09, "PBEsol": 0.1, "rev-vdW-DF2": 0.06, "HSE06+D3(BJ)": 0.61}, "binding per atom, against lone adatoms": {"r²SCAN+rVV10": 0.86, "PBEsol": 0.94, "rev-vdW-DF2": 0.81, "HSE06+D3(BJ)": 0.67}, "binding of the last atom, against a lone adatom": {"r²SCAN+rVV10": 0.77, "PBEsol": 1.04, "rev-vdW-DF2": 0.88}, "energy per atom over the bulk metal": {"r²SCAN+rVV10": 1.15, "PBEsol": 1.18, "rev-vdW-DF2": 1.05}, "binding per atom, against free atoms": {"r²SCAN+rVV10": 3.7, "PBEsol": 4.28, "rev-vdW-DF2": 3.82, "HSE06+D3(BJ)": 3.15}, "binding against two clusters, of 4 and 2 atoms": {"r²SCAN+rVV10": 0.99, "PBEsol": 1.21, "rev-vdW-DF2": 1.11, "HSE06+D3(BJ)": 0.79}, "binding against two clusters, of 3 and 3 atoms": {"r²SCAN+rVV10": 0.96, "PBEsol": 1.09, "rev-vdW-DF2": 0.93}}, "agreement_on_the_sign": {"heaped less flat, for the whole cluster (positive if flat is lower)": "all 4 methods agree", "binding per atom, against lone adatoms": "all 3 methods agree"}, "structures_in_r²SCAN+rVV10": {"surface_cell_ang": [[10.56, 0.0], [-4.69, 8.77]], "flat": {"shape": "planar", "raised_atoms": 0, "distances_between_neighbours_ang": [2.3, 2.3, 2.31, 2.32, 2.32, 2.32, 2.44, 2.53, 2.55], "each_atom's_nearest_in_the_slab_ang": ["Al 2.50, Al 2.70", "N 1.85", "Al 2.50, Al 2.70", "N 1.93", "N 1.93", "N 1.93"], "heights_over_the_clean_slab's_highest_atom_but_H_ang": [2.14, 1.79, 2.14, 1.61, 1.6, 1.6], "largest_move_of_a_slab_atom_but_H_ang": 0.35, "bader_charge_e": -0.56, "atoms'_Hirshfeld_moments_muB": [0.8, -0.8, 0.8, 1.2, 1.1, 1.1], "moment_of_the_cell_muB": 4.0, "highest_filled_and_lowest_empty_level_on_the_mesh_from_the_vacuum_eV": [-4.42, -3.94], "binding_within_the_cluster_lifted_off_and_frozen_eV": 12.6, "binding_of_that_frozen_cluster_to_the_slab_eV": 9.6, "distance_to_its_periodic_image_ang": 6.1, "atoms_from_its_middle_ang": ["Ni -1.36 -0.04 0.33", "Ni -1.19 2.22 -0.02", "Ni 0.79 1.12 0.33", "Ni 0.61 -1.13 -0.20", "Ni 2.82 0.11 -0.21", "Ni -1.67 -2.28 -0.22"], "nearest_slab_atoms_ang": ["N -1.31 2.44 -1.86", "N 1.08 -2.03 -1.84", "N -1.65 -3.46 -1.75", "N 3.79 -0.55 -1.75", "Al -0.41 0.76 -1.84", "Al -3.04 -0.63 -1.70", "Al 2.21 2.17 -1.70", "Al 2.14 -0.71 -2.66", "Al -0.60 -2.17 -2.66", "N -1.46 -0.51 -2.75", "N 1.23 0.93 -2.75", "Al -2.96 2.14 -2.62", "Al -0.13 3.65 -2.62", "Al -3.35 -3.68 -2.55", "Al 4.92 0.73 -2.55", "Al 1.92 -3.61 -2.04", "Al 4.68 -2.11 -1.99", "Al -0.85 -5.06 -1.99"]}, "heaped": {"shape": "three-dimensional", "raised_atoms": 1, "distances_between_neighbours_ang": [2.22, 2.28, 2.29, 2.29, 2.32, 2.37, 2.37, 2.44, 2.47], "each_atom's_nearest_in_the_slab_ang": ["N 4.03", "N 1.92", "N 1.85", "Al 2.55, Al 2.57", "N 1.85", "N 1.92"], "heights_over_the_clean_slab's_highest_atom_but_H_ang": [3.66, 1.53, 1.68, 2.15, 1.68, 1.53], "largest_move_of_a_slab_atom_but_H_ang": 0.31, "bader_charge_e": -0.39, "atoms'_Hirshfeld_moments_muB": [1.0, 0.9, 0.6, 0.4, 0.6, 0.8], "moment_of_the_cell_muB": 4.0, "highest_filled_and_lowest_empty_level_on_the_mesh_from_the_vacuum_eV": [-4.13, -3.63], "binding_within_the_cluster_lifted_off_and_frozen_eV": 12.02, "binding_of_that_frozen_cluster_to_the_slab_eV": 10.1, "distance_to_its_periodic_image_ang": 5.8, "atoms_from_its_middle_ang": ["Ni -0.61 1.24 1.62", "Ni 2.09 -1.51 -0.51", "Ni 0.13 2.12 -0.36", "Ni 0.14 -0.31 0.11", "Ni -1.82 1.06 -0.36", "Ni 0.08 -2.59 -0.51"], "nearest_slab_atoms_ang": ["N 0.67 2.05 -2.12", "N -2.09 0.57 -2.12", "N 0.29 -3.83 -1.96", "N 3.01 -2.38 -1.96", "Al 1.47 0.35 -1.98", "Al -1.12 -1.04 -1.98", "Al 1.34 -2.54 -2.87", "Al -0.99 1.84 -2.92", "N 0.46 -0.88 -3.00", "Al -1.39 -4.01 -2.80", "Al 4.09 -1.08 -2.80", "Al 1.78 3.32 -2.84", "Al -3.76 0.36 -2.84", "Al -0.82 4.78 -2.08", "Al -3.53 3.32 -2.07", "N 3.17 0.57 -2.85", "N -2.25 -2.32 -2.85"]}}, "states_in_HSE06+D3(BJ)": {"flat": {"moment_of_the_cell_muB": 4.0, "highest_filled_and_lowest_empty_level_on_the_mesh_from_the_vacuum_eV": [-4.7, -3.3]}, "heaped": {"moment_of_the_cell_muB": 4.0, "highest_filled_and_lowest_empty_level_on_the_mesh_from_the_vacuum_eV": [-4.06, -2.97]}, "clean slab": {"band_edges_from_the_vacuum_on_a_2x2_mesh_through_Gamma_eV": [-6.3, -2.43]}, "D3's_part_of_heaped_less_flat_which_can_jump_with_coordination_eV": 0.11}, "lone_adatom": {"binding_against_the_free_atom_eV": {"r²SCAN+rVV10": 2.84, "PBEsol": 3.34, "rev-vdW-DF2": 3.01, "HSE06+D3(BJ)": 2.48}, "in_r²SCAN+rVV10": {"each_atom's_nearest_in_the_slab_ang": ["N 2.05, N 2.05"], "heights_over_the_clean_slab's_highest_atom_but_H_ang": [1.37], "largest_move_of_a_slab_atom_but_H_ang": 0.2, "bader_charge_e": -0.06, "atoms'_Hirshfeld_moments_muB": [1.4], "moment_of_the_cell_muB": 2.0, "highest_filled_and_lowest_empty_level_on_the_mesh_from_the_vacuum_eV": [-4.24, -3.14]}}, "free_atom's_unpaired_electrons": {"r²SCAN+rVV10": 2.0, "PBEsol": 2.0, "rev-vdW-DF2": 2.0, "HSE06+D3(BJ)": 2.0}, "bulk_metal_cohesive_energy_eV": {"r²SCAN+rVV10": 4.85, "PBEsol": 5.46, "rev-vdW-DF2": 4.88}, "clean_slab_in_r²SCAN+rVV10": {"band_edges_from_the_vacuum_on_a_2x2_mesh_through_Gamma_eV": [-5.83, -2.68]}, "other_runs": "Those of the lone adatom, the clean slab and the other references are in this pair's record of two atoms, and each smaller cluster's in its own.", "notes_on_the_results": {"doubts": ["The program questioned the state or energy of the heaped cluster of 5 in r²SCAN+rVV10 (unconfirmed_state), the flat cluster in HSE06+D3(BJ) (dispersion_reference_change), the heaped cluster in r²SCAN+rVV10 (unconfirmed_state), the heaped cluster in HSE06+D3(BJ) (unconfirmed_state) and the free atom in rev-vdW-DF2 (unconfirmed_state)."]}, "run_times": ["relaxations with a learned potential, and not DFT, 5 runs (102 atoms): 1 to 22 s each on one shared H100.", "search for a cluster's structures on the learned potential PET-MAD-S v1.6.0 (102 atoms): 465 s on 8 vCPUs (Intel Xeon).", "search for a cluster's structures on the learned potential PET-OMat-S v1.0.0 (102 atoms): 380 s on 8 vCPUs (Intel Xeon).", "r²SCAN+rVV10 points of a first look at a cluster, in the DFT code, 11 runs (102 atoms): 72 to 568 s each on 8 vCPUs (AMD EPYC, Intel Xeon).", "r²SCAN+rVV10 points of a first look at a cluster (first steps chosen on PET-MAD-S v1.6.0, corrected to them), in the DFT code, 5 runs (102 atoms): 102 to 277 s each on 8 vCPUs (AMD EPYC, Intel Xeon).", "r²SCAN+rVV10 points of a first look at a cluster (first steps chosen on PET-OMat-S v1.0.0, corrected to them), in the DFT code, 6 runs (102 atoms): 113 to 463 s each on 8 vCPUs (AMD EPYC, Intel Xeon).", "r²SCAN+rVV10 points that relax a cluster (first steps chosen on PET-OMat-S v1.0.0, corrected to them), in the DFT code (102 atoms): 603 s on 8 vCPUs (Intel Xeon).", "r²SCAN+rVV10 points that relax a cluster, in the DFT code, 2 runs (102 atoms): 135 to 441 s each on 8 vCPUs (AMD EPYC, Intel Xeon).", "r²SCAN+rVV10 points that relax a cluster (first steps chosen on PET-MAD-S v1.6.0, corrected to them), in the DFT code, 2 runs (102 atoms): 200 to 280 s each on 8 vCPUs (AMD EPYC, Intel Xeon).", "r²SCAN+rVV10 points that relax a cluster, with the search for lower states (first steps chosen on PET-MAD-S v1.6.0, corrected to them), in the DFT code, 2 runs (102 atoms): 1,780 to 1,834 s each on 16 vCPUs (AMD EPYC 9755, Intel Xeon).", "r²SCAN+rVV10 points that relax a cluster, with the search for lower states, in the DFT code (102 atoms): 587 s on 16 vCPUs (Intel Xeon).", "PBEsol points that relax a cluster, with the search for lower states (first steps chosen on PET-MAD-S v1.6.0, corrected to them), in the DFT code, 2 runs (102 atoms): 434 to 629 s each on 16 vCPUs (Intel Xeon 6975P-C).", "rev-vdW-DF2 points that relax a cluster, with the search for lower states (first steps chosen on PET-MAD-S v1.6.0, corrected to them), in the DFT code, 2 runs (102 atoms): 370 to 414 s each on 16 vCPUs (AMD EPYC, Intel Xeon 6975P-C).", "HSE06+D3(BJ) single point of a cluster on its slab, with the search for lower states, in the DFT code, 2 runs (102 atoms): 7,267 to 8,493 s each on 32 vCPUs (AMD EPYC 9755).", "r²SCAN+rVV10 single points of a cluster lifted off its slab, with the search for lower states, in the DFT code, 2 runs (6 atoms): 1,424 to 1,706 s each on 8 vCPUs (AMD EPYC 9755, Intel Xeon)."]}